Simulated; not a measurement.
{"formula": "SrAcAl3O7", "space_group": "Cmm2", "property": "pair of antisites", "of": {"defect": "Ac and Sr on each other's sites", "charge": 0}, "method": {"name": "r²SCAN supercell, relaxed in a fixed cell", "program": "dft", "known_error": "It wasn't checked against measurement; in our tests larger cells changed it by up to 0.52 eV, and may change it by more where the two atoms aren't neighbours or leave their sites."}, "notes": ["Two nearby atoms of unlike elements, from among Ac, Al and Sr, were exchanged in a supercell of 96 atoms that repeats every 11.1 Å, and all atoms were relaxed in the fixed cell.", "Only the neutral defect was calculated, though in a crystal with a gap a charged one may cost less.", "An element's sites are numbered in the order in which the structure lists them.", "The values leave out spin–orbit coupling.", "The remaining notes are on the crystal's structure and ground state.", "The gap in r²SCAN is typically 20 to 30% too narrow, by our tests."], "values": {"energy_to_exchange_two_nearby_atoms_eV": 0.13}, "structure": {"cell": {"a": 11.136, "b": 11.365, "c": 5.302}, "sites": [["Sr", "4d", 0.16, 0, 0], ["Al", "4c", 0.25, 0.25, 0.4847], ["Al", "4d", 0.355, 0, 0.4529], ["Al", "4e", 0, 0.1395, 0.525], ["Ac", "4e", 0, 0.3347, 0.9828], ["O", "2a", 0, 0, 0.6581], ["O", "2b", 0, 0.5, 0.3207], ["O", "4d", 0.3615, 0, 0.7803], ["O", "4e", 0, 0.1424, 0.1988], ["O", "8f", 0.1243, 0.2109, 0.6704], ["O", "8f", 0.2077, 0.3743, 0.3038]], "relaxed_in": "r²SCAN", "starting_structure": "a guess, made by putting other elements into another crystal's structure, and relaxing or resizing it with learned potentials"}, "ground_state": {"method": "r²SCAN", "program": "dft", "energy_above_hull_meV_per_atom": 0, "magnetic_order": "none"}, "notes_on_the_results": {"notes": ["The cheapest pair is Ac–Sr (4.20 Å), whose exchange takes 0.13 eV.", "The mean distance to the atoms that were nearest to each site goes from 2.59 to 2.62 Å with Sr on Ac's site (6 O, which end at 2.53 to 2.71 Å) and from 2.59 to 2.58 Å with Ac on Sr's site (6 O).", "The crystal's gap in r²SCAN is 4.81 eV, and the swap leaves no level deep in it, and no free electrons or holes.", "A learned potential (PET-OMat) gave DFT its first guesses, and found no other low minimum by pushing the atoms around this pair, leaving aside any in which it goes back. Also relaxed: Ac–Sr (4.23 Å), 0.05 eV higher. Further pairs were relaxed only with that potential, which puts Al2–Sr (3.62 Å), Al2–Sr (3.24 Å), Al1–Sr (3.96 Å) and 9 more higher, though it can misrank them."]}, "run_times": {"this_property": ["The learned potential PET-OMat, relaxations of a supercell with an antisite pair (96 atoms, 14 defect positions): 72 s on 16 vCPUs (Intel Xeon).", "r²SCAN relaxation in a fixed cell, 3 runs (96 atoms, 9 k-points): from 7.0 min (5 steps) to 8.1 min (4 steps) on 16 vCPUs (Intel Xeon), summing to 22 min.", "r²SCAN single point, 6 runs (96 atoms): from 2.9 min (16 k-points) to 8.9 min (9 k-points, spin-polarised) on 16 vCPUs (Intel Xeon), summing to 31 min.", "r²SCAN single point, 2 runs (24 atoms): 51 s (36 k-points) and 67 s (64 k-points) on 4 vCPUs (Intel Xeon).", "Together these used 15 vCPU-hours.", "Its runs, timed or not, include those on the perfect crystal."]}}